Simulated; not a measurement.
{"property": "nucleation of a metal on a surface: a small cluster, flat against heaped", "metal": "Mg", "atoms": 5, "substrate": "bare β-Si₃N₄(0001)", "series": ["Mg clusters on bare β-Si₃N₄(0001), by the number of atoms", "Clusters of 5 atoms on bare β-Si₃N₄(0001), by the metal", "Clusters of 5 Mg atoms, by the substrate"], "slab": "The slab was cut from the bulk crystal, with five atomic planes. Its lowest layers are held at the bulk's places, and their cut bonds are capped with H. Its top was annealed with the learned potential PET-MAD-S 1.6, and r²SCAN+rVV10 then chose among several forms. Its cell has 123 atoms. This is the cleaved face, whose threefold Si and twofold N atoms have states in the gap. The crystal's own narrow channels run straight through the slab, to its held back. So a structure in which the slab's atoms have moved far can count some of that gain as binding.", "method": "Plane-wave PAW DFT, with a dipole correction, a 2×2 k-mesh and 0.03 eV of Gaussian smearing, from which the energies are extrapolated to none. r²SCAN+rVV10 (cutoff 510 eV) chose the structures. PBEsol (510 eV) and rev-vdW-DF2 (510 eV) relaxed those again wherever they give a value, with no wider search. All are on r²SCAN+rVV10's lattice. In the DFT code each final energy had a search for lower electronic states with collinear spins, which doesn't try every magnetic order. There is no spin–orbit, zero-point or thermal term, and no vibrations were calculated. The free atom is in each method's lowest state, which needn't be the real atom's.", "search": "The learned potentials PET-MAD-S v1.6.0 and PET-OMat-S v1.0.0 (with D3) and a third one relaxed 550 random, grown and altered starts, some of them as deep as the lone adatom, and any that split or came within 4.3 Å of its periodic image was dropped. r²SCAN+rVV10 at 450 eV on a 1×1 k-mesh shifted off Γ began to relax 30 of their low structures, and went on with 9, of which 3 had the full settings. A potential also chose some of the relaxations' steps, but every structure here ends on DFT's own forces (at most 0.06 eV/Å, or 0.08 in the other relaxed methods). The lone adatom was relaxed from a structure that another search had found.", "definitions": "A cluster is heaped if an atom sits on top of others, or stands over 1.2 Å above one and clearly further from the slab, so an upright one counts. Any other is called flat, and can be tilted, puckered or even three-dimensional. Either may be a saddle. One under which a bond of the slab has parted counts apart, as reacted. Reactions, alloying and defects weren't searched for. But for their difference, the energies are of the lower of flat and heaped, and a positive binding is a gain.", "known_errors": "This method missed our own marks against measurements. In r²SCAN+rVV10, dimers' binding on metals had a median error of 47% (0.09 eV; always guessing the measured median gives 34%), too strong in 6 of 14, with the right sign in 10 of 11 changes over 0.1 eV. Lone atoms' binding, nearly all on metals, had a median error of 26% (0.53 eV; always guessing the measured median gives 15%), too strong in 21 of 26, with the right sign in 48 of 62 changes over 0.1 eV. Whether the flat cluster of six is the lower gave the observed wetting in 50 of 59 pairs, and wrongly said 'wets' in 9 and 'does not wet' in 0, while guessing that metals alone are wetted gets 50. No nitride, silica or passivated face was among these. A search of twice the effort from another seed, on 25 random pairs of this sort, ended over 0.1 eV lower for 8 of 129 structures and as much higher for 1 (by at most 1.2 eV, or 11% of that one's binding against free atoms). It found 6 forms that the first hadn't, and missed 3. With a denser mesh (and a metal one layer thicker) or a wider sheet, the binding per atom of 12 clusters of four against free atoms moved by at most 0.09 eV (2%). Heaped less flat moved by at most 0.11 eV (10% of its mean size), but for one case whose new search missed the lowest heap, by 2.0 eV.", "doubts": ["Some of these results are doubtful; see the notes after them."], "note": "Its flat form's atoms differ in height by 1.1 Å, so that form isn't a level layer. Its heaped form reaches 1.0 Å deeper than the flat one, into the surface or a hollow of it, and so isn't a mound on top.", "energies_eV": {"heaped less flat, for the whole cluster (positive if flat is lower)": {"r²SCAN+rVV10": 1.27, "PBEsol": 1.33}, "binding per atom, against lone adatoms": {"r²SCAN+rVV10": -0.39, "PBEsol": -0.11, "rev-vdW-DF2": -0.05}, "binding of the last atom, against a lone adatom": {"r²SCAN+rVV10": -1.24, "PBEsol": -0.65, "rev-vdW-DF2": -0.6}, "energy per atom over the bulk metal": {"r²SCAN+rVV10": -1.42, "PBEsol": -1.33, "rev-vdW-DF2": -1.45}, "binding per atom, against free atoms": {"r²SCAN+rVV10": 3.24, "PBEsol": 3.04, "rev-vdW-DF2": 2.83}, "binding against two clusters, of 3 and 2 atoms": {"r²SCAN+rVV10": -1.15, "PBEsol": -0.6, "rev-vdW-DF2": -0.55}}, "agreement_on_the_sign": {"heaped less flat, for the whole cluster (positive if flat is lower)": "all 2 methods agree", "binding per atom, against lone adatoms": "all 3 methods agree"}, "changes_of_form": ["In rev-vdW-DF2 the heaped cluster became flat."], "structures_in_r²SCAN+rVV10": {"surface_cell_ang": [[13.16, 0.0], [-6.58, 11.4]], "flat": {"shape": "planar", "raised_atoms": 0, "distances_between_neighbours_ang": [3.41, 3.44, 3.5, 3.59], "each_atom's_nearest_in_the_slab_ang": ["N 2.22, N 2.27, N 2.32", "N 2.16, N 2.22, N 2.32", "N 2.13, N 2.17, N 2.38", "N 2.10, N 2.21, N 2.39", "N 2.07"], "heights_over_the_clean_slab's_highest_atom_but_H_ang": [0.09, 0.52, 0.51, 0.52, 1.15], "largest_move_of_a_slab_atom_but_H_ang": 0.48, "bader_charge_e": 8.0, "atoms'_Hirshfeld_moments_muB": [0.0, 0.0, 0.0, 0.0, 0.0], "moment_of_the_cell_muB": 0.0, "highest_filled_and_lowest_empty_level_on_the_mesh_from_the_vacuum_eV": [-3.99, -2.31], "binding_within_the_cluster_lifted_off_and_frozen_eV": 0.76, "binding_of_that_frozen_cluster_to_the_slab_eV": 15.42, "distance_to_its_periodic_image_ang": 5.0, "atoms_from_its_middle_ang": ["Mg 0.15 1.29 -0.47", "Mg -2.19 3.97 -0.03", "Mg -1.06 -1.96 -0.05", "Mg 3.50 1.94 -0.04", "Mg -0.40 -5.24 0.59"], "nearest_slab_atoms_ang": ["N -0.16 -3.73 -0.81", "N 4.59 3.57 -0.78", "N -4.21 3.99 -0.80", "N -1.72 -0.04 -0.81", "N 2.14 0.38 -0.82", "N -0.17 3.51 -0.81", "N -2.09 5.04 -2.09", "N -2.12 -2.45 -2.13", "N 4.41 1.26 -2.15", "Si 1.54 -4.15 -0.62", "Si -1.41 -0.84 -2.31", "Si -1.02 3.63 -2.29", "Si 1.28 -1.12 -0.67", "Si 1.58 3.53 -0.66", "Si 2.66 1.06 -2.31", "Si -2.47 -6.18 -0.63", "Si -2.54 1.46 -0.64", "N 0.31 -1.09 -2.28", "N 2.02 2.68 -2.28", "N -2.11 2.27 -2.27", "Si 5.11 2.87 -2.21", "Si -3.85 4.92 -2.21", "Si -1.10 -3.89 -2.22", "N -2.08 -5.32 -2.21", "Si -5.11 2.65 -1.06"]}, "heaped": {"shape": "three-dimensional", "raised_atoms": 1, "distances_between_neighbours_ang": [3.2, 3.22, 3.34, 3.77, 3.79], "each_atom's_nearest_in_the_slab_ang": ["N 2.24, N 2.36, N 2.36, N 2.41, N 2.41, N 2.52", "N 2.06", "N 2.27, N 2.29, Si 2.61", "N 2.06", "N 2.12, N 2.23"], "heights_over_the_clean_slab's_highest_atom_but_H_ang": [-0.95, 1.42, 0.81, 1.5, 0.57], "largest_move_of_a_slab_atom_but_H_ang": 0.51, "bader_charge_e": 6.65, "atoms'_Hirshfeld_moments_muB": [0.0, -0.3, -0.3, 0.5, 0.0], "moment_of_the_cell_muB": 0.0, "highest_filled_and_lowest_empty_level_on_the_mesh_from_the_vacuum_eV": [-3.65, -2.91], "binding_within_the_cluster_lifted_off_and_frozen_eV": 1.03, "binding_of_that_frozen_cluster_to_the_slab_eV": 13.89, "distance_to_its_periodic_image_ang": 5.8, "atoms_from_its_middle_ang": ["Mg -0.95 -0.27 -1.62", "Mg 1.41 -0.16 0.75", "Mg 4.55 0.20 0.14", "Mg -1.79 -2.14 0.83", "Mg -3.21 2.37 -0.10"], "nearest_slab_atoms_ang": ["N 1.09 -1.26 -0.97", "N -2.67 -1.54 -0.94", "N -5.18 2.48 -0.86", "N -1.18 2.03 -0.95", "N 5.40 -1.64 -0.88", "N 3.65 2.02 -0.91", "N -2.96 0.68 -2.42", "N 0.94 1.04 -2.35", "N -3.10 3.51 -2.25", "N -0.70 -2.66 -2.38", "Si -3.56 -0.05 -0.75", "Si 0.18 -2.71 -0.75", "Si 6.79 1.22 -0.71", "Si -2.02 2.16 -2.42", "Si 0.50 1.85 -0.69", "N 3.49 -0.29 -2.27", "Si 4.22 1.32 -2.37", "Si -2.44 -2.54 -2.32", "Si 1.77 -0.51 -2.34", "Si -4.84 3.28 -2.30", "N 5.92 1.16 -2.36", "Si 4.50 -1.71 -2.32", "N -2.87 -1.70 -3.82", "N -1.09 2.13 -3.87", "N 1.29 -1.31 -3.83", "Si 7.01 -1.66 -1.17"]}}, "lone_adatom": {"binding_against_the_free_atom_eV": {"r²SCAN+rVV10": 3.62, "PBEsol": 3.15, "rev-vdW-DF2": 2.87}, "in_r²SCAN+rVV10": {"each_atom's_nearest_in_the_slab_ang": ["N 2.09, N 2.09, N 2.13"], "heights_over_the_clean_slab's_highest_atom_but_H_ang": [0.04], "largest_move_of_a_slab_atom_but_H_ang": 0.37, "bader_charge_e": 1.71, "atoms'_Hirshfeld_moments_muB": [0.1], "moment_of_the_cell_muB": 2.0, "highest_filled_and_lowest_empty_level_on_the_mesh_from_the_vacuum_eV": [-5.11, -3.42]}}, "free_atom's_unpaired_electrons": {"r²SCAN+rVV10": 0.0, "PBEsol": 0.0, "rev-vdW-DF2": 0.0, "HSE06+D3(BJ)": 0.0}, "bulk_metal_cohesive_energy_eV": {"r²SCAN+rVV10": 1.82, "PBEsol": 1.72, "rev-vdW-DF2": 1.37}, "clean_slab_in_r²SCAN+rVV10": {"band_edges_from_the_vacuum_on_a_3x3_mesh_through_Gamma_eV": [-6.19, -3.34]}, "other_runs": "Those of the lone adatom, the clean slab and the other references are in this pair's record of two atoms, and each smaller cluster's in its own.", "notes_on_the_results": {"doubts": ["An atom of the heaped cluster of 4 lies 1.2 Å below the slab's highest atom but H, and so in the surface or a hollow of it.", "An atom of the heaped cluster lies 0.9 Å below the slab's highest atom but H, and so in the surface or a hollow of it.", "The lone adatom is only metastable. A separate search found one that stretches or opens a bond of the surface, and is more strongly bound by 0.56 eV in r²SCAN+rVV10 (13% of its binding), 0.80 eV in PBEsol (20% of its binding) and 0.49 eV in rev-vdW-DF2 (15% of its binding)."]}, "run_times": ["relaxations with a learned potential, and not DFT, 5 runs (128 atoms): 1 to 40 s each on one shared H100.", "search for a cluster's structures on the learned potential PET-MAD-S v1.6.0 (128 atoms): 1,000 s on 8 vCPUs (Intel Xeon).", "search for a cluster's structures on the learned potential PET-OMat-S v1.0.0 (128 atoms): 942 s on 8 vCPUs (AMD EPYC).", "r²SCAN+rVV10 points of a first look at a cluster, in the DFT code, 7 runs (128 atoms): 11 to 25 s each on one H100.", "r²SCAN+rVV10 points of a first look at a cluster (first steps chosen on PET-MAD-S v1.6.0, corrected to them), in the DFT code, 13 runs (128 atoms): 21 to 52 s each on one H100.", "r²SCAN+rVV10 points of a first look at a cluster (first steps chosen on PET-OMat-S v1.0.0, corrected to them), in the DFT code, 10 runs (128 atoms): 19 to 45 s each on one H100.", "r²SCAN+rVV10 points that relax a cluster (first steps chosen on PET-OMat-S v1.0.0, corrected to them), in the DFT code, 3 runs (128 atoms): 17 to 42 s each on one H100.", "r²SCAN+rVV10 points that relax a cluster (first steps chosen on PET-MAD-S v1.6.0, corrected to them), in the DFT code, 5 runs (128 atoms): 32 to 79 s each on one H100.", "r²SCAN+rVV10 points that relax a cluster, in the DFT code (128 atoms): 29 s on one H100.", "r²SCAN+rVV10 points that relax a cluster, with the search for lower states (first steps chosen on PET-OMat-S v1.0.0, corrected to them), in the DFT code (128 atoms): 34 s on one H100.", "r²SCAN+rVV10 points that relax a cluster, with the search for lower states, in the DFT code (128 atoms): 78 s on one H100.", "search for a cluster's structures at the lone adatom's depth, on the learned potential PET-MAD-S v1.6.0 (128 atoms): 261 s on 16 vCPUs (Intel Xeon).", "search for a cluster's structures at the lone adatom's depth, on the learned potential PET-OMat-S v1.0.0 (128 atoms): 135 s on 16 vCPUs (Intel Xeon).", "r²SCAN+rVV10 points that relax a cluster, with the search for lower states (first steps chosen on PET-MAD-S v1.6.0, corrected to them), in the DFT code (128 atoms): 66 s on one H100.", "PBEsol points that relax a cluster, with the search for lower states (first steps chosen on PET-OMat-S v1.0.0, corrected to them), in the DFT code (128 atoms): 22 s on one H100.", "rev-vdW-DF2 points that relax a cluster, with the search for lower states (first steps chosen on PET-OMat-S v1.0.0, corrected to them), in the DFT code (128 atoms): 40 s on one H100.", "r²SCAN+rVV10 single points of a cluster lifted off its slab, with the search for lower states, in the DFT code, 2 runs (5 atoms): 11 to 15 s each on one H100.", "PBEsol points that relax a cluster, with the search for lower states (first steps chosen on PET-MAD-S v1.6.0, corrected to them), in the DFT code (128 atoms): 36 s on one H100.", "rev-vdW-DF2 points that relax a cluster, with the search for lower states (first steps chosen on PET-MAD-S v1.6.0, corrected to them), in the DFT code (128 atoms): 108 s on one H100."]}